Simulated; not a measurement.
{"reaction": "Ni(CH2CHCH2)Cp + AlH3 → NiHCp + AlH2(CH2CHCH2)", "what": "Exchange of ligands in the gas: CH2CHCH2 on Ni changes places with H on the Al of AlH3.", "abbreviations": {"Cp": "cyclopentadienyl, C5H5", "CH2CHCH2": "allyl"}, "about": "One reaction of two uncharged molecules in the gas. The first is a precursor for atomic layer or chemical vapour deposition, a fragment of one or the product of its earlier exchanges, and the other a co-reactant, etchant, by-product or radical that it may meet. Such reactions run where doses overlap, and are only analogues of those on a surface. The reaction was listed by rule, so the same pair may react faster in another way, and its molecules may never have been made. Each is taken as a monomer, though some, such as BH3 and many of Al's, dimerise. Formulas show which atoms are joined, and no multiple bonds.", "method": {"program": "PySCF 2.15.1, in Gaussian basis sets with density fitting. Elements beyond Kr have scalar-relativistic core potentials, and lighter ones no relativity.", "search": "The learned potential OrbMol-v2 searched each molecule's shapes, conformers and spins. It sought the path from random guesses with the bonds half made, and by drawing the free molecules together, and followed each saddle down on both sides. Isomers of one complex are taken to interconvert freely.", "structures": "The lowest few forms of each molecule and the lowest path's saddles were relaxed in ωB97X-D3(BJ), in def2-TZVP with def2-SVP on C and H. So were that path's intermediates, and the reactants' complex and the deepest one where the potential binds them by over 34 kJ/mol, in one whole spin. That functional also gave the harmonic vibrations (by finite differences), the dipoles, the Mayer bond orders and the Hirshfeld charges, whose free atoms are spherical, spin-restricted Hartree–Fock ones.", "energies": "Single points on those structures in def2-TZVPD, with no counterpoise correction. ωB97M-V is the main method, and each molecule has the spin that is lowest in it. Open shells are unrestricted, and so is a singlet saddle, pair's complex or molecule with a partly filled d shell, where ωB97X-D3(BJ) finds that lower. Those states were tested for stability only in that functional, from which the others start. The d⁰ molecules of Cr, Ru and Os were tested too, unless a doubt says otherwise, but are taken as open shells only where all four functionals prefer that by 8 kJ/mol or more, since exact exchange favours it. Other singlet molecules are restricted and untested. r²SCAN has no exact exchange, and usually puts barriers too low. Spin–orbit coupling is left out, but for the levels of free O, OH and halogen atoms, which are from separate first-order PBE0 runs in our DFT code.", "CCSD(T)": "On restricted Hartree–Fock orbitals with a frozen core, in def2-TZVPP, plus MP2's change on going to def2-QZVPP. It isn't extrapolated to a complete basis. Transition metals' outer s and p shells, and the d shells of Ga to Br and In to I, are correlated in these valence bases with no counterpoise correction, which overbinds their saddles and complexes (by up to 26 kJ/mol, or 39%, in a few tests in MP2).", "thermal_terms": "Ideal gases at 1 bar, of rigid rotors with unscaled harmonic vibrations, each in one conformer. The entropy of modes under about 100 cm⁻¹ is damped by Grimme's formula. All the methods share these terms.", "rates": "Transition-state theory from the free reactants over each saddle, with Eckart's tunnelling. That is in series with their meeting, as hard spheres 5 Å across, and with the products' parting, by detailed balance with such a meeting (or for a single product, with its falling apart at kT/h). They're forward rates, in the limit of high pressure, with any complex in a steady state. An error of 10 kJ/mol changes one eightfold at 300 °C. The shared entropies' error can be tenfold too, and isn't in the spread."}, "known_errors": ["Against measurements on small molecules, ωB97M-V missed three of our five marks. Its reaction enthalpies are off by 7 kJ/mol on average (8%) in 27 cases with no transition metal, which passed, and by 20 (24%) in 14 with one, which missed. Its 16 rates of abstraction are off threefold on average, which passed. Its 12 other rates are off twentyfold, and their changes between like cases by 106%, which missed. The worst are its only two of transition metals: Ti(NMe2)4 with NH3 is ten million times too slow, for no known reason, and Fe(CO)4 with H2, which changes spin, 20,000 times too fast. Its 20 activation energies are off by 7 kJ/mol (42%), which missed. In that order CCSD(T), which lacks that Ti case, is off by 6%, 16%, elevenfold, eightfold and 21%. Four more cases have no calculated rate. Nearly all the rates are of silanes and germanes, and none is of Mo, W, Ru, Rh or Ir, nor of an exchange between centres, a silylation, an addition to an oxo or a transfer of O.", "In 47 random cases with a rate, most of them small, a separate search from other random starts gave one over ten times higher in 1 (2%), by 300,000 times, and over ten times lower in 2.", "DFT refines only the potential's lowest saddle for a stage, unless that fails. "], "molecules": {"Ni(CH2CHCH2)Cp": {"spin": "singlet", "reacting_bonds": ["Ni–C 1.94 Å, order 0.55; summed over that group's 3 donor atoms, 1.96"], "charges_e": ["Ni +0.10"], "dipole_D": 0.98, "symmetry_number": 1}, "AlH3": {"spin": "singlet", "reacting_bonds": ["Al–H 1.59 Å, order 0.95"], "charges_e": ["Al +0.49"], "dipole_D": 0.0, "symmetry_number": 6}, "NiHCp": {"spin": "triplet", "other_spins_over_it_kJ_mol": {"singlet, as one determinant that mixes spins (⟨S²⟩ is 0.81 in ωB97M-V), so the pure spin's gap can be twice this": {"ωB97M-V": 37.1, "PW6B95-D3(BJ)": 34.8, "PBE0-D3(BJ)": 36.5, "r²SCAN-D4": 28.4}}, "reacting_bonds": ["Ni–H 1.54 Å, order 0.97"], "charges_e": ["Ni +0.21"], "dipole_D": 1.99, "symmetry_number": 1}, "AlH2(CH2CHCH2)": {"spin": "singlet", "reacting_bonds": ["Al–C 2.01 Å, order 0.87; summed over that group's 3 donor atoms, 1.56"], "charges_e": ["Al +0.39"], "dipole_D": 1.61, "symmetry_number": 1}}, "reaction_enthalpy_at_298_K_kJ_mol": {"ωB97M-V": 69.2, "PW6B95-D3(BJ)": 67.4, "PBE0-D3(BJ)": 64.1, "r²SCAN-D4": 103.9, "CCSD(T)": 146.3, "range": "82.2 kJ/mol, 91% of their mean size", "signs": "agree"}, "of_which_zero_point_kJ_mol": -1.7, "reaction_entropy_at_298_K_J_mol_K": 58.8, "ωB97M-V_reaction_free_energy_at_1_bar_kJ_mol": {"100 °C": 47.1, "200 °C": 41.0, "300 °C": 34.8, "400 °C": 28.5}, "paths": [{"whole_spin": "singlet", "tries": 96, "path": "The lowest found. A lower one may exist.", "stages": [{"saddle_between": "the reactants' complex and an intermediate with both the old and the new bonds, by descents on the potential, whose saddle is like this one", "imaginary_mode_cm-1": "284i", "enthalpy_over_the_free_reactants_at_298_K_kJ_mol": {"ωB97M-V": -2.9, "PW6B95-D3(BJ)": -12.2, "PBE0-D3(BJ)": -15.5, "r²SCAN-D4": -8.9, "range": "12.6 kJ/mol, 128% of their mean size", "signs": "agree"}, "of_which_zero_point_kJ_mol": 5.1, "entropy_at_298_K_J_mol_K": -147.0, "parting": ["Ni–C 1.97 Å, order 0.49; summed over that group's 3 donor atoms, 1.71", "Al–H 1.62 Å, order 0.81"], "forming": ["Ni–H 2.21 Å, order 0.14", "Al–C 2.33 Å, order 0.38"], "other_bonds_between_the_two": ["Ni–Al 2.63 Å, order 0.24"], "charge_on_the_first_reactants_atoms_e": 0.23, "spin_on_them": -0.02, "structure_Å": "Ni 0.00 0.00 0.00; C -2.08 0.02 0.33; H -2.23 -1.04 0.54; H -2.74 0.49 -0.40; C -1.33 0.81 1.20; H -1.36 1.90 1.09; C -0.32 0.20 2.05; H -0.73 -0.58 2.71; H 0.33 0.89 2.60; C 2.02 0.17 -0.67; H 2.85 -0.26 -0.12; C 1.25 -0.48 -1.67; H 1.35 -1.51 -1.99; C 0.23 0.43 -2.07; H -0.54 0.23 -2.80; C 0.49 1.71 -1.44; H -0.11 2.61 -1.56; C 1.58 1.55 -0.58; H 1.99 2.30 0.10; Al 0.68 -1.88 1.72; H 0.07 -2.19 0.25; H 2.24 -1.66 1.92; H -0.08 -2.67 2.88"}, {"no_barrier": "On the potential the free products can fall together into an intermediate with both the old and the new bonds with no barrier. ωB97X-D3(BJ) single points at 20 places on that approach, from +45 to -195 kJ/mol over those molecules in their lowest spins, show none over 4 kJ/mol, though one between two of them wouldn't show, and that functional and basis tend to bind more than ωB97M-V does."}], "lowest_complexes_found": [{"what": "an intermediate with both the old and the new bonds", "enthalpy_over_the_free_reactants_at_298_K_kJ_mol": {"ωB97M-V": -89.1, "PW6B95-D3(BJ)": -90.1, "PBE0-D3(BJ)": -98.9, "r²SCAN-D4": -102.2, "range": "13.1 kJ/mol, 14% of their mean size", "signs": "agree"}, "entropy_at_298_K_J_mol_K": -155.3, "parting": ["Ni–C 2.03 Å, order 0.64; summed over that group's 3 donor atoms, 1.12", "Al–H 1.82 Å, order 0.36"], "forming": ["Ni–H 1.50 Å, order 0.63", "Al–C 2.01 Å, order 0.83; summed over that group's 3 donor atoms, 0.91"], "other_bonds_between_the_two": ["Ni–Al 2.62 Å, order 0.28"], "charge_on_the_first_reactants_atoms_e": 0.13}, {"what": "the reactants' complex", "enthalpy_over_the_free_reactants_at_298_K_kJ_mol": {"ωB97M-V": -80.0, "PW6B95-D3(BJ)": -82.2, "PBE0-D3(BJ)": -92.2, "r²SCAN-D4": -87.5, "range": "12.2 kJ/mol, 14% of their mean size", "signs": "agree"}, "entropy_at_298_K_J_mol_K": -150.4, "parting": ["Ni–C 2.00 Å, order 0.73; summed over that group's 3 donor atoms, 1.90", "Al–H 1.72 Å, order 0.48"], "forming": ["Ni–H 1.55 Å, order 0.49", "Al–C 3.60 Å, order 0.00"], "other_bonds_between_the_two": ["Ni–Al 2.55 Å, order 0.28", "C–Al 2.10 Å, order 0.58"], "charge_on_the_first_reactants_atoms_e": 0.13}]}, {"whole_spin": "triplet", "tries": 88, "path": "The lowest found. A lower one may exist.", "stages": [{"saddle_between": "an intermediate with both the old and the new bonds and the products' complex, by descents in DFT", "imaginary_mode_cm-1": "80i", "enthalpy_over_the_free_reactants_at_298_K_kJ_mol": {"ωB97M-V": -53.8, "PW6B95-D3(BJ)": -57.5, "PBE0-D3(BJ)": -64.3, "r²SCAN-D4": -31.0, "range": "33.3 kJ/mol, 64% of their mean size", "signs": "agree"}, "of_which_zero_point_kJ_mol": 7.5, "entropy_at_298_K_J_mol_K": -139.1, "parting": ["Ni–C 2.36 Å, order 0.35; summed over that group's 3 donor atoms, 0.67", "Al–H 1.75 Å, order 0.45"], "forming": ["Ni–H 1.64 Å, order 0.54", "Al–C 2.05 Å, order 0.79; summed over that group's 3 donor atoms, 0.84"], "other_bonds_between_the_two": ["Ni–Al 2.74 Å, order 0.25"], "charge_on_the_first_reactants_atoms_e": 0.2, "spin_on_them": 1.91, "structure_Å": "Ni 0.00 0.00 0.00; C -1.04 -1.51 1.48; H -0.08 -1.83 1.90; H -1.60 -2.25 0.90; C -1.61 -0.34 1.86; H -2.63 -0.14 1.50; C -0.98 0.78 2.58; H -0.01 0.50 3.04; H -1.65 1.20 3.35; C 1.27 -1.58 -0.83; H 1.02 -2.63 -0.75; C 0.87 -0.70 -1.88; H 0.27 -0.97 -2.75; C 1.41 0.59 -1.60; H 1.25 1.49 -2.20; C 2.10 0.52 -0.36; H 2.58 1.36 0.14; C 2.02 -0.82 0.11; H 2.45 -1.19 1.04; Al -0.91 2.29 1.20; H 0.43 3.16 1.18; H -0.97 1.30 -0.24; H -2.33 3.02 1.11"}, {"no_barrier": "On the potential the free products can fall together into an intermediate with both the old and the new bonds with no barrier. ωB97X-D3(BJ) single points at 18 places on that approach, from -29 to -216 kJ/mol over those molecules in their lowest spins, show none over 4 kJ/mol, though one between two of them wouldn't show, and that functional and basis tend to bind more than ωB97M-V does."}]}], "rates": {"whole_spin": "triplet", "°C": [100, 200, 300, 400], "log10_rate_constant_cm3_per_molecule_and_s": {"ωB97M-V": [-16.1, -14.0, -12.6, -11.6], "PW6B95-D3(BJ)": [-15.8, -13.8, -12.4, -11.4], "PBE0-D3(BJ)": [-15.4, -13.4, -12.1, -11.2], "r²SCAN-D4": [-20.9, -17.8, -15.7, -14.3], "range": [5.5, 4.4, 3.6, 3.1]}, "ωB97M-V_log10_chance_per_collision": [-6.7, -4.6, -3.3, -2.3], "ωB97M-V_limited_at_300_°C_by": "the products' parting, so this is only a ceiling, and the need to line up can make the real rate far lower", "ωB97M-V_tunnelling_factor_at_the_highest_saddle": [1.0, 1.0, 1.0, 1.0]}, "doubts": ["Some of these results are doubtful; see the notes after them."], "notes_on_the_results": {"doubts": ["CCSD(T) is unsure for Ni(CH2CHCH2)Cp, whose T1 diagnostic is 0.048.", "CCSD(T) is unsure for NiHCp, whose T1 diagnostic is 0.051.", "The singlet saddle mixes spins (⟨S²⟩ is 0.38 in ωB97M-V, for 0), so one determinant describes it poorly, and nothing was projected out.", "In DFT the triplet path stops at an intermediate, and the rest of the way wasn't followed, so a higher saddle may have been missed.", "The rate is the triplet path's, which the reactants in their lowest spins can reach only by a change of spin. That crossing wasn't calculated, and can make it far slower.", "Its highest saddle lies below the free reactants in electronic energy, where transition-state theory overstates the rate."]}, "run_times": ["search over shapes, conformers and spins, with the learned potential OrbMol-v2, 4 runs (4 to 19 atoms): 13 to 191 s each on 4 vCPUs (AMD EPYC, Intel Xeon).", "ωB97X-D3(BJ) relaxations and vibrations, and single points in four functionals, in PySCF, 2 runs (12 to 19 atoms): 932 to 1,217 s each on 8 vCPUs (AMD EPYC, Intel Xeon).", "ωB97X-D3(BJ) relaxations and vibrations, and single points in four functionals, in PySCF, 2 runs (4 to 11 atoms): 15 to 243 s each on 4 vCPUs (AMD EPYC).", "search for a reaction's path, with the learned potential OrbMol-v2, 2 runs (23 atoms): 833 to 1,088 s each on 16 vCPUs (Intel Xeon).", "ωB97X-D3(BJ) saddle search and vibrations, and single points in four functionals, in PySCF (23 atoms): 4,537 s on 8 vCPUs (AMD EPYC).", "ωB97X-D3(BJ) single points along a path, in PySCF, 2 runs (23 atoms): 1,521 to 1,873 s each on 8 vCPUs (AMD EPYC, Intel Xeon).", "ωB97X-D3(BJ) relaxation of a complex, its vibrations, and single points in four functionals, in PySCF, 2 runs (23 atoms): 2,297 to 2,876 s each on 8 vCPUs (AMD EPYC).", "ωB97X-D3(BJ) single points along a path, and a saddle search from its top, in PySCF (23 atoms): 11,311 s on 8 vCPUs (Intel Xeon).", "CCSD(T) in a triple-zeta basis, and MP2 in that and a quadruple-zeta one, in PySCF (19 atoms): 6,221 s on 32 vCPUs (AMD EPYC).", "CCSD(T) in a triple-zeta basis, and MP2 in that and a quadruple-zeta one, in PySCF (4 atoms): 7 s on 4 vCPUs (AMD EPYC).", "CCSD(T) in a triple-zeta basis, and MP2 in that and a quadruple-zeta one, in PySCF (12 atoms): 10,033 s on 16 vCPUs (AMD EPYC).", "CCSD(T) in a triple-zeta basis, and MP2 in that and a quadruple-zeta one, in PySCF (11 atoms): 122 s on 8 vCPUs (Intel Xeon)."]}